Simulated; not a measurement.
{"formula": "SrAgSn", "space_group": "Imm2", "property": "Bader charges", "method": {"name": "r²SCAN, with Bader's analysis of the density", "program": "our DFT code", "known_error": "In our tests on over 100 crystals, our DFT code's and VASP's mean charges of an element differed by 0.01 e in the median, and by about 0.3 e at most, in perchlorates, where our DFT code's match a calculation with all the electrons."}, "notes": ["A Bader charge is not an oxidation state: in a salt it's usually smaller, and in an alloy it also counts how the atoms share the space.", "Our own script averages the atoms' charges, and gives any maximum of the density on a bond between two like atoms of a non-metal or metalloid to those atoms.", "Electrons between the atoms, as in an electride, count as an atom's unless the density has a maximum there.", "The values leave out spin–orbit coupling."], "values": {"mean_charges_e": {"Sr": 1.37, "Ag": -0.63, "Sn": -0.74}, "mean_basin_volumes_Å3": {"Sr": 20.1, "Ag": 28.1, "Sn": 33.6}}, "structure": {"cell": {"a": 4.948, "b": 7.751, "c": 8.528}, "sites": [["Sr", "2a", 0, 0, 0], ["Sr", "2b", 0, 0.5, 0.0639], ["Ag", "4d", 0, 0.2208, 0.3673], ["Sn", "4d", 0, 0.299, 0.6993]], "relaxed_in": "r²SCAN", "starting_structure": "a guess, made by putting other elements into another crystal's structure, and relaxing or resizing it with learned potentials"}, "ground_state": {"method": "r²SCAN", "program": "our DFT code", "energy_above_hull_meV_per_atom": 0, "magnetic_order": "none"}, "notes_on_the_results": {"notes": ["The remaining notes are on the crystal's structure and ground state.", "An estimate puts this formula's other structure higher. It rests on a stored DFT result in our DFT code's r²SCAN+rVV10, shifted by a fit to the scale of our DFT code's r²SCAN. Only the shift depends on a structure that a learned potential relaxed."]}, "run_times": {"this_property": ["Our DFT code, r²SCAN single point with Bader charges (6 atoms, 576 k-points): 29 s on 4 vCPUs (AMD EPYC)."]}}